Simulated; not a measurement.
{"material": "P6₃/mmc Dy(10-10) on Pbca PdS₂(001)", "family": "metals on semiconductors and insulators", "design": {"substrate": "PdS2", "film": "Dy", "fit": 1}, "method": "Our DFT code. r²SCAN+rVV10 with PAW at 480 eV and a dipole correction, on two stoichiometric slabs that meet at one interface, in vacuum. A metal's slab is about 12 Å thick, and another's about 18 to 22 Å, or less in the densest crystals. The learned potential PET-MAD, with D3, thins the strained film, relaxes each slab's far face, and searches the placings of a few stored endings. It moves a magnetic metal, and some other magnets, only as a whole, and those thin as a usual metal does. For up to three pairs of endings, DFT then relaxes up to 6 Å on each side of the interface, with the rest of the film rigid, and the same atoms of each slab alone. The values are those of the pair with the highest work of separation less the cost of its two cuts, which is the potential's less what the bare slabs gain in DFT. Band edges are the unstrained bulk crystals' in HSE06, plus spin–orbit shifts from r²SCAN in VASP where an element is as heavy as Cu (in a magnet, only with Se, Br, Te or I). They are lined up by the atoms' potentials in each slab's middle, and followed to the interface along any field there. Where a metal's carriers enter r²SCAN's own bands, they are read just behind the relaxed atoms. The crystals were relaxed once beforehand in VASP's r²SCAN+rVV10, and PET-MAD ranked their faces.", "check_against_measurements": {"summary": "The barriers were compared with published measurements on 249 pairs, whatever face was measured and with a pair's two barriers related by its measured gap, and were 0.45 eV off for electrons and 0.53 for holes (root mean square), with the largest misses on wide gaps. Their differences between two substrates under one metal beat predicting none, though for electrons only narrowly without the gaps of over 5 eV, but those between two metals on one substrate didn't: they were 0.44 eV off against 0.38, though 70% of those measured at 0.2 eV or more had the right sign. The works were compared with those of 62 pairs, mostly from liquid drops on ceramics or glass and then raised by 28% (the median by which the solid metals' calculated surface energies exceed their liquids' measured surface tensions), and were 0.76 J/m² too high on average, most of all on nitrides, SiC and diamond, and their differences were worse than predicting none (1.04 against 0.54 J/m²). The dipole is unchecked. Where two metals' barriers were calculated to differ by 0.65 eV or more, the measured difference was typically a third of that, so a ranking of metals is the calculation's, and may not hold in real contacts. The 25 electron barriers that were calculated at 0.6 eV or less, with 1.5 eV or more for holes, were 0.5 eV too low on average. About a fifth of the library was added after this comparison: most of its magnets, ordered alloys and semimetals, every crystal of over 24 atoms, and those with Pr, Nd or a noble gas. Eleven electron barriers with those metals, seven of them Cr's, were then 0.77 eV off, or 0.43 without Cr on BN, which was 2.2 eV too low. Three more were stopped unfinished.", "properties": {"electron barrier": {"bar": "missed, with an error in a change of substrate of 0.63 eV, against a bar of 0.40 and 1.31 for predicting no change", "least_change_taken_as_resolved": "0.65 eV"}, "hole barrier": {"bar": "missed, with an error in a change of substrate of 0.80 eV, against a bar of 0.40 and 1.71 for predicting no change", "least_change_taken_as_resolved": "0.8 eV"}}, "failed": {"a barrier's change between two metals on one substrate": "an error of 0.44 eV, against a bar of 0.40 and 0.38 for predicting no change", "work of separation": "an error in a change of 1.04 J/m², against a bar of 0.45 and 0.54 for predicting no change"}}, "known_limit": "Against measurements of liquid metals on crystals with a gap, this method's works of separation did worse than predicting no change. They are those of ideal, clean faces, and can be many times the measured ones, above all on diamond, SiC and nitrides. Where our DFT code holds a lanthanide's 4f shell in the core, it uses pslibrary's PAW files with an added f projector. That projector was set by agreement with VASP, so a repeat in VASP isn't wholly independent.", "no_result": "In the learned potential PET-MAD the two crystals' atoms mix at once, so the search found no abrupt interface.", "run_times": ["r²SCAN+rVV10 potentials and edges of a bulk crystal in our DFT code (12 atoms): 5 s on 16 vCPUs (AMD EPYC).", "HSE06 band edges of a bulk crystal in our DFT code (12 atoms): 8 s on 16 vCPUs (AMD EPYC)."]}